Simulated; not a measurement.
{"material": "amorphous Ge₃₇As₁₇Se₄₆", "family": "chalcogenide glasses", "design": {"Ge": 37, "As": 17, "Sb": 0, "Si": 0, "Ga": 0, "chalcogens": {"Se": 100}}, "nominal_atomic_percent": {"Ge": 37, "As": 17, "Se": 46.0}, "method": "One small cell of this glass, which a learned potential quenched from the melt. r²SCAN-D3 in the DFT code relaxed the atoms without spin, in a cell whose volume the potential had set, and HSE06 was run on the result. A gap lies between a cell's highest filled and lowest empty levels at Γ. The gap without tail states leaves about four orbitals per hundred atoms out of each band. The formation energy is from the elements' crystals, with no correction. The quench is many orders of magnitude faster than any real melt's, and the glass has no hydrogen or pores, so a deposited film may be denser or lighter. This composition may crystallise or unmix when it is really melted. In tests r²SCAN-D3 lowered the potential's resting cells by 20 to 75 meV/atom, so the potential's structures are approximate.", "check_against_measurements": "None of these values has been checked against measurements.", "atoms_in_the_cell": {"As": 14, "Ge": 30, "Se": 38}, "shows_crystalline_order": false, "formation_energy_ev_per_atom": -0.082, "r2scan_gap_ev": 0.347, "r2scan_gap_without_tail_states_ev": 1.302, "hse06_gap_ev": 0.463, "hse06_gap_without_tail_states_ev": 1.697, "relaxation": {"converged": true, "steps": 14, "energy_change_ev": -2.257, "largest_force_left_ev_per_angstrom": 0.041}, "structure_from_the_learned_potential": {"cubic_cell_side_angstrom": 13.164, "positions_angstrom": {"As": [[0.038, 5.431, 8.351], [10.594, 11.407, 9.076], [8.72, 12.578, 10.365], [6.59, 1.297, 1.14], [9.101, 0.982, 0.951], [0.44, 9.441, 8.311], [2.081, 6.242, 11.356], [2.376, 5.781, 8.924], [9.178, 12.006, 12.749], [2.584, 11.644, 7.188], [8.996, 9.221, 3.736], [2.52, 0.482, 11.736], [12.054, 7.753, 9.107], [10.431, 9.4, 10.477]], "Ge": [[1.127, 11.83, 3.658], [4.56, 3.025, 7.6], [5.853, 8.211, 6.461], [3.218, 0.67, 6.322], [6.022, 7.636, 12.038], [1.051, 10.747, 10.422], [1.451, 3.903, 12.002], [10.929, 2.486, 7.637], [9.827, 9.448, 1.402], [8.321, 8.847, 9.405], [7.456, 5.112, 1.823], [10.903, 10.626, 4.625], [3.742, 8.762, 11.898], [9.706, 6.084, 6.85], [11.286, 7.346, 1.315], [2.457, 8.078, 8.047], [5.01, 11.34, 7.794], [13.075, 7.386, 11.323], [6.875, 11.241, 0.227], [3.009, 10.339, 5.122], [0.261, 8.077, 2.601], [4.267, 3.495, 3.935], [0.222, 5.377, 5.779], [4.603, 11.18, 12.31], [10.1, 7.184, 4.512], [11.433, 0.825, 5.326], [4.466, 6.441, 1.779], [0.61, 0.841, 2.212], [12.034, 2.197, 12.653], [7.848, 3.676, 8.058]], "Se": [[7.078, 10.797, 10.068], [12.353, 0.021, 0.354], [12.491, 10.431, 2.577], [3.032, 12.369, 0.544], [2.882, 4.831, 2.503], [9.807, 4.469, 9.139], [0.103, 9.5, 12.381], [5.577, 1.057, 6.661], [2.388, 2.155, 8.018], [7.373, 8.869, 0.593], [10.273, 5.611, 2.681], [11.089, 4.216, 5.738], [12.319, 2.238, 3.583], [7.577, 5.106, 6.198], [5.893, 3.704, 9.415], [13.046, 12.193, 5.774], [5.502, 10.479, 5.326], [6.491, 12.37, 2.322], [4.418, 12.755, 10.505], [13.106, 2.726, 10.583], [11.29, 6.208, 12.361], [5.536, 5.433, 13.005], [9.779, 12.744, 4.127], [6.576, 2.923, 3.087], [8.631, 1.578, 7.333], [4.194, 4.749, 5.994], [3.482, 2.658, 12.166], [3.109, 1.364, 4.018], [12.441, 7.707, 4.992], [8.306, 8.877, 7.042], [6.238, 6.619, 3.339], [12.431, 12.468, 10.111], [9.681, 2.641, 12.486], [2.725, 7.956, 5.664], [3.413, 8.488, 1.214], [7.471, 6.841, 10.287], [0.205, 3.617, 0.886], [4.62, 8.941, 8.747]]}}, "structure_relaxed_by_dft": {"cubic_cell_side_angstrom": 13.164, "positions_angstrom": {"As": [[12.854, 5.638, 8.347], [10.44, 11.359, 9.077], [8.766, 12.335, 10.68], [6.606, 1.301, 1.166], [9.115, 0.994, 1.27], [0.644, 9.76, 8.393], [2.064, 6.234, 11.276], [2.067, 5.819, 8.833], [9.206, 11.931, 0.003], [2.892, 11.576, 7.24], [8.912, 9.27, 3.858], [2.65, 0.604, 11.381], [12.309, 7.969, 9.155], [10.457, 9.225, 10.318]], "Ge": [[1.038, 11.655, 3.722], [4.725, 2.892, 7.615], [5.717, 7.957, 6.28], [3.414, 0.584, 6.283], [5.962, 7.959, 12.153], [1.088, 11.009, 10.582], [1.393, 3.931, 11.851], [11.435, 2.313, 7.357], [9.58, 9.412, 1.451], [8.272, 8.709, 9.351], [7.49, 5.018, 1.645], [10.796, 10.547, 5.024], [3.62, 8.98, 12.077], [9.513, 5.7, 6.284], [11.09, 7.395, 1.294], [2.441, 8.135, 8.007], [5.38, 11.068, 7.412], [13.105, 7.46, 11.431], [6.807, 11.322, 0.365], [2.917, 10.305, 5.13], [0.109, 8.037, 2.587], [4.305, 3.394, 3.931], [0.151, 5.344, 5.801], [4.592, 11.344, 12.338], [10.064, 7.241, 4.439], [11.494, 0.769, 5.277], [4.492, 6.526, 1.851], [0.547, 0.628, 2.237], [12.072, 2.184, 12.772], [8.011, 3.771, 8.069]], "Se": [[7.113, 10.628, 10.273], [12.472, 13.088, 0.226], [12.337, 10.351, 2.753], [3.175, 12.831, 0.418], [2.947, 4.865, 2.6], [9.586, 5.499, 8.686], [0.18, 9.552, 12.461], [5.787, 1.068, 6.539], [2.583, 1.98, 8.075], [7.073, 9.005, 1.002], [10.091, 5.61, 2.633], [11.12, 4.084, 5.531], [12.142, 2.049, 3.331], [7.417, 4.697, 5.948], [6.025, 3.685, 9.417], [0.183, 12.482, 5.814], [5.347, 10.205, 4.911], [6.408, 12.444, 2.466], [4.648, 12.798, 10.412], [12.887, 2.757, 10.612], [11.318, 6.203, 12.404], [5.391, 5.699, 12.981], [9.662, 12.618, 4.513], [6.66, 2.852, 3.082], [9.066, 1.696, 7.877], [4.169, 4.585, 5.995], [3.508, 2.872, 11.671], [3.016, 1.372, 4.006], [12.395, 7.576, 4.988], [8.071, 8.773, 7.007], [6.38, 6.536, 3.273], [12.343, 12.491, 9.928], [9.733, 2.593, 12.717], [2.537, 7.925, 5.61], [3.425, 8.602, 1.42], [7.439, 6.894, 10.638], [0.413, 3.586, 0.866], [4.7, 8.794, 8.566]]}}, "run_times": ["a learned potential's quench at 0.5 K/ps in LAMMPS, 4 melts to a run, 4 runs (400 atoms): 6,280 to 6,786 s each on 4 vCPUs (AMD EPYC).", "a learned potential's quench of 6 small cells in LAMMPS (81 atoms): 283 s on 4 vCPUs (AMD EPYC).", "r²SCAN-D3 relaxation, 6 runs (81 to 83 atoms): 111 to 457 s each on 16 vCPUs (AMD EPYC, Intel Xeon).", "r²SCAN-D3 single point, 6 runs (81 to 83 atoms): 11 to 26 s each on 16 vCPUs (AMD EPYC, Intel Xeon).", "HSE06 single point, 6 runs (81 to 83 atoms): 32 to 106 s each on 16 vCPUs (AMD EPYC, Intel Xeon)."]}